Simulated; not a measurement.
{"material": "I4/mcm SrS₂(112) on P6₃/mmc WSe₂(0001)", "family": "junctions of semiconductors and insulators", "design": {"substrate": "WSe2", "film": "SrS2", "fit": 1}, "method": "One abrupt interface between two stoichiometric slabs in vacuum, at 0 K, with the film strained to the substrate. Indices are on the axes of each space group's standard setting. Each crystal was relaxed beforehand in r²SCAN+rVV10 in VASP. The learned potential PET-MAD ranked its faces and endings, and with D3 chose the arrangement, and but for magnetic metals and some other magnets set the film's thinning and inner displacements and each slab's far face, which DFT holds as they are. r²SCAN+rVV10 in our DFT code (PAW, 480 eV, dipole correction) relaxed up to 6 Å on each side of the interface, and the same atoms of each slab alone, for up to three pairs of endings. The values are those of the pair with the highest work of separation less the cost of its two cuts, which is the potential's less what the bare slabs gain in DFT. Band edges are those of the unstrained bulk crystals in HSE06, plus any spin–orbit shift from r²SCAN in VASP, lined up by the atoms' potentials in each slab's middle, and followed to the interface along any field there.", "check_against_measurements": {"summary": "The valence offsets were compared with published measurements on 103 pairs, whatever face was measured, and the conduction offsets on 40, many of them derived from measured gaps. They were 0.91 and 0.93 eV off (root mean square). Half of the valence offsets were within 0.38 eV, but 19 missed by over 1 eV, and the worst by 3.9 eV. Sorted afterwards, those with a face that is said to be made neutral by a partly filled plane, or with a warning of a field, did no better than predicting no change, and those with a gap of over 6 eV were about 1.2 eV off. The work and the dipole are unchecked. About a fifth of the library was added after this comparison: most of its magnets, ordered alloys and semimetals, every crystal of over 24 atoms, and those with Pr, Nd or a noble gas.", "properties": {"valence offset": {"bar": "missed, with a mean error in a change of 0.92 eV, against a bar of 0.35 and 1.76 for predicting no change", "least_change_taken_as_resolved": "0.95 eV"}, "conduction offset": {"bar": "missed, with a mean error in a change of 0.70 eV, against a bar of 0.35 and 1.42 for predicting no change", "least_change_taken_as_resolved": "0.95 eV"}}}, "known_limit": "Our DFT code often warns that a k-mesh, which is shifted off Γ, lacks the crystal's symmetry. For 107 bulk crystals with that warning, the HSE06 gaps were within 0.1 eV of VASP's. Its effect on the slabs is untested.", "warnings": ["Nothing tests how far the two crystals would react in time, or whether this interface could be grown. Other faces, endings or oxygen contents can give very different values."], "substrate": {"formula": "WSe2", "space_group": "P6_3/mmc", "lattice_lengths_A": [3.299, 3.299, 13.083], "face": "(0001)", "cells_in_the_ending": 1, "outer_planes_before_relaxing": "Se, W at 1.7 Å", "on_the_relaxed_bare_face": "each element's outermost atom lies at a depth of 0.0 Å for Se and 1.7 Å for W", "hse06_gap_eV": 1.42, "r2scan_rvv10_gap_without_spin_orbit_coupling_eV": 1.12, "spin_orbit_coupling_included": true, "bare_ionisation_energy_eV": 5.12, "bare_electron_affinity_eV": 3.7}, "film": {"formula": "SrS2", "space_group": "I4/mcm", "lattice_lengths_A": [6.103, 6.103, 7.635], "face": "(112)", "cells_in_the_ending": 1, "outer_planes_before_relaxing": "S, Sr₂S₂ at 0.7 Å, S at 1.4 Å, S at 2.9 Å", "on_the_relaxed_bare_face": "each element's outermost atom lies at a depth of 0.0 Å for S and 0.9 Å for Sr", "note": "The lattice lengths are the unstrained crystal's, and the bare levels the strained film's.", "hse06_gap_eV": 2.38, "r2scan_rvv10_gap_without_spin_orbit_coupling_eV": 1.68, "spin_orbit_coupling_included": true, "bare_ionisation_energy_eV": 4.27, "bare_electron_affinity_eV": 1.9}, "fit": "2 cells of SrS₂(112) on 10 of WSe₂(0001), with [11-1] along [1-100], in 94.3 Å² and 204 atoms; the film is strained by −0.8% and −4.4% in the plane and +1.5% along its normal", "values": {"valence_offset_eV": 0.71, "conduction_offset_eV": 1.67, "work_of_separation_J_per_m2": 0.41, "shortest_distance_across_A": 2.97, "interface_dipole_eV": -0.13, "alignment": "staggered (type II), with the lower conduction edge in WSe₂ and the higher valence edge in SrS₂"}, "standard_errors": {}, "definitions": {"valence_offset_eV": "The film's valence edge less the substrate's.", "conduction_offset_eV": "The film's conduction edge less the substrate's.", "work_of_separation_J_per_m2": "The energy to part the interface into two relaxed slabs, with the film still strained.", "shortest_distance_across_A": "The shortest distance between an atom of the substrate and one of the film.", "interface_dipole_eV": "How far joining raises the film's levels against the substrate's, from where a common vacuum level puts them."}, "search": ["the learned potential PET-MAD, with D3's dispersion, relaxed 32 placings, and has a work of separation of 0.49 J/m² for this one", "WSe₂ ends, before relaxing and in one cell of its face, in Se, W at 1.7 Å", "SrS₂ ends, before relaxing and in one cell of its face, in S, Sr₂S₂ at 0.7 Å, S at 1.4 Å, S at 2.9 Å"], "other_endings": [], "bonding": "shortest distance across 2.97 Å (S–Se, the film's atom first); contacts within 1.17 times their covalent radii and 0.7 Å of both atoms' shortest: Sr–Se 4.2 per nm² at 3.48–3.58 Å", "structure": {"cell_A": [[0.0, 5.715, 0.0], [-16.497, 0.0, 0.0], [0.0, 0.0, 60.48]], "symbols": "Se W Se Se W Se Se W Se Se W Se Se W Se Se W Se Se W Se Se W Se Se W Se Se W Se Se W Se Se W Se Se W Se Se W Se Se W Se Se W Se Se W Se Se W Se Se W Se Se W Se Se W Se Se W Se Se W Se Se W Se Se W Se Se W Se Se W Se Se W Se Se W Se Se W Se Se W Se Se W Se Se W Se Se W Se Se W Se Se W Se Se W Se Se W Se Se W Se Se W Se S Sr Sr S S S S Sr Sr S S S S Sr Sr S S S S Sr Sr S S S S Sr Sr S S S S Sr Sr S S S S Sr Sr S S S S Sr Sr S S S S Sr Sr S S S S Sr Sr S S S S Sr Sr S S S S Sr Sr S S S S Sr Sr S S S S Sr Sr S S S", "substrate_atoms": 120, "positions_from_the_learned_potential_A": [[-11.54, 0.95, 7.93], [-13.19, 1.9, 9.59], [-11.54, 0.95, 11.25], [-13.2, 1.9, 14.57], [-11.55, 0.95, 16.24], [-13.2, 1.9, 17.9], [-11.55, 0.95, 21.11], [-13.2, 1.9, 22.78], [-11.55, 0.95, 24.44], [-13.2, 1.92, 27.74], [-11.57, 0.95, 29.41], [-13.22, 1.9, 31.07], [-13.19, 3.8, 7.93], [-14.84, 4.76, 9.59], [-13.19, 3.8, 11.25], [-14.85, 4.76, 14.57], [-13.2, 3.81, 16.24], [-14.85, 4.76, 17.9], [-13.2, 3.81, 21.11], [-14.85, 4.76, 22.78], [-13.2, 3.81, 24.44], [-14.86, 4.76, 27.75], [-13.21, 3.81, 29.42], [-14.86, 4.8, 31.05], [-8.24, 0.95, 7.93], [-9.89, 1.9, 9.59], [-8.24, 0.95, 11.25], [-9.9, 1.9, 14.57], [-8.25, 0.95, 16.24], [-9.9, 1.9, 17.9], [-8.25, 0.95, 21.11], [-9.9, 1.9, 22.78], [-8.25, 0.95, 24.44], [-9.92, 1.91, 27.75], [-8.27, 0.95, 29.41], [-9.93, 1.89, 31.08], [-9.89, 3.8, 7.93], [-11.54, 4.76, 9.59], [-9.89, 3.8, 11.25], [-11.55, 4.76, 14.57], [-9.9, 3.81, 16.24], [-11.55, 4.76, 17.9], [-9.9, 3.81, 21.11], [-11.55, 4.76, 22.78], [-9.9, 3.81, 24.44], [-11.56, 4.76, 27.76], [-9.92, 3.8, 29.43], [-11.57, 4.77, 31.09], [-4.94, 0.95, 7.93], [-6.59, 1.9, 9.59], [-4.95, 0.95, 11.25], [-6.6, 1.9, 14.57], [-4.95, 0.95, 16.24], [-6.6, 1.9, 17.9], [-4.95, 0.95, 21.11], [-6.6, 1.9, 22.78], [-4.95, 0.95, 24.44], [-6.62, 1.9, 27.76], [-4.96, 0.95, 29.41], [-6.62, 1.88, 31.08], [-6.59, 3.8, 7.93], [-8.24, 4.76, 9.59], [-6.59, 3.8, 11.25], [-8.25, 4.76, 14.57], [-6.6, 3.81, 16.24], [-8.25, 4.76, 17.9], [-6.6, 3.81, 21.11], [-8.25, 4.76, 22.78], [-6.6, 3.81, 24.44], [-8.26, 4.75, 27.77], [-6.62, 3.8, 29.44], [-8.27, 4.76, 31.08], [-1.64, 0.95, 7.93], [-3.3, 1.9, 9.59], [-1.65, 0.95, 11.25], [-3.3, 1.9, 14.57], [-1.65, 0.95, 16.24], [-3.3, 1.9, 17.9], [-1.65, 0.95, 21.11], [-3.3, 1.9, 22.78], [-1.65, 0.95, 24.44], [-3.32, 1.91, 27.76], [-1.66, 0.95, 29.41], [-3.31, 1.89, 31.08], [-3.29, 3.8, 7.93], [-4.95, 4.76, 9.59], [-3.3, 3.8, 11.25], [-4.95, 4.76, 14.57], [-3.3, 3.81, 16.24], [-4.95, 4.76, 17.9], [-3.3, 3.81, 21.11], [-4.95, 4.76, 22.78], [-3.3, 3.81, 24.44], [-4.96, 4.75, 27.77], [-3.31, 3.8, 29.43], [-4.96, 4.76, 31.08], [-14.84, 0.95, 7.93], [-16.49, 1.9, 9.59], [-14.84, 0.95, 11.25], [-0.0, 1.9, 14.57], [-14.85, 0.95, 16.24], [-0.0, 1.9, 17.9], [-14.85, 0.95, 21.11], [-0.0, 1.9, 22.78], [-14.85, 0.95, 24.44], [-0.02, 1.92, 27.74], [-14.86, 0.97, 29.39], [-0.01, 1.9, 31.07], [-16.49, 3.8, 7.93], [-1.65, 4.76, 9.59], [-16.49, 3.8, 11.25], [-1.65, 4.76, 14.57], [-0.0, 3.81, 16.24], [-1.65, 4.76, 17.9], [-0.0, 3.81, 21.11], [-1.65, 4.76, 22.78], [-0.0, 3.81, 24.44], [-1.67, 4.76, 27.76], [-0.02, 3.81, 29.42], [-1.66, 4.77, 31.09], [-6.61, 5.6, 52.55], [-12.84, 3.66, 51.65], [-8.65, 3.67, 51.64], [-11.79, 0.78, 51.73], [-9.69, 0.78, 51.72], [-6.62, 1.42, 51.1], [-10.74, 3.19, 49.54], [-8.68, 1.07, 48.84], [-12.8, 1.07, 48.85], [-7.66, 3.92, 48.83], [-5.57, 3.91, 48.83], [-10.74, 4.73, 48.1], [-6.62, 0.62, 46.64], [-12.79, 4.25, 45.94], [-8.68, 4.27, 45.93], [-11.78, 1.38, 45.93], [-9.69, 1.42, 45.93], [-6.61, 2.18, 45.23], [-10.74, 3.83, 43.73], [-8.67, 1.74, 43.03], [-12.8, 1.76, 43.03], [-7.66, 4.59, 43.03], [-5.57, 4.63, 43.03], [-10.73, 5.39, 42.33], [-6.62, 1.32, 40.83], [-12.79, 4.95, 40.13], [-8.68, 4.97, 40.13], [-11.78, 2.08, 40.13], [-9.69, 2.12, 40.13], [-6.61, 2.88, 39.43], [-10.74, 4.51, 37.94], [-8.69, 2.44, 37.24], [-12.8, 2.4, 37.21], [-7.66, 5.3, 37.25], [-5.57, 5.3, 37.25], [-10.75, 0.32, 36.5], [-6.62, 2.0, 35.13], [-12.8, 5.51, 34.31], [-8.68, 5.66, 34.34], [-11.76, 2.71, 34.35], [-9.67, 2.85, 34.41], [-6.61, 3.65, 33.87], [-14.86, 5.6, 52.55], [-4.59, 3.66, 51.65], [-0.4, 3.67, 51.64], [-3.54, 0.78, 51.73], [-1.44, 0.78, 51.72], [-14.87, 1.42, 51.1], [-2.49, 3.19, 49.54], [-0.43, 1.07, 48.84], [-4.56, 1.07, 48.85], [-15.91, 3.92, 48.83], [-13.82, 3.91, 48.83], [-2.49, 4.73, 48.1], [-14.86, 0.62, 46.64], [-4.55, 4.25, 45.94], [-0.43, 4.27, 45.93], [-3.54, 1.38, 45.93], [-1.44, 1.42, 45.93], [-14.86, 2.18, 45.23], [-2.49, 3.83, 43.73], [-0.42, 1.74, 43.03], [-4.56, 1.76, 43.03], [-15.91, 4.59, 43.03], [-13.82, 4.63, 43.03], [-2.49, 5.39, 42.33], [-14.86, 1.32, 40.83], [-4.55, 4.95, 40.13], [-0.43, 4.97, 40.13], [-3.54, 2.08, 40.13], [-1.44, 2.12, 40.13], [-14.86, 2.88, 39.43], [-2.48, 4.51, 37.94], [-0.42, 2.4, 37.21], [-4.54, 2.44, 37.24], [-15.91, 5.25, 37.22], [-13.82, 5.25, 37.23], [-2.47, 0.32, 36.5], [-14.86, 1.88, 35.07], [-4.55, 5.67, 34.35], [-0.43, 5.51, 34.31], [-3.56, 2.85, 34.4], [-1.47, 2.71, 34.36], [-14.86, 3.48, 33.72]], "relaxed_positions_A": [[-11.54, 0.95, 7.93], [-13.19, 1.9, 9.59], [-11.54, 0.95, 11.25], [-13.2, 1.9, 14.57], [-11.55, 0.95, 16.24], [-13.2, 1.9, 17.9], [-11.55, 0.95, 21.11], [-13.2, 1.9, 22.78], [-11.55, 0.95, 24.44], [-13.2, 1.93, 27.69], [-11.56, 0.96, 29.37], [-13.22, 1.91, 31.04], [-13.19, 3.8, 7.93], [-14.84, 4.76, 9.59], [-13.19, 3.8, 11.25], [-14.85, 4.76, 14.57], [-13.2, 3.81, 16.24], [-14.85, 4.76, 17.9], [-13.2, 3.81, 21.11], [-14.85, 4.76, 22.78], [-13.2, 3.81, 24.44], [-14.86, 4.77, 27.71], [-13.21, 3.81, 29.38], [-14.86, 4.81, 31.01], [-8.24, 0.95, 7.93], [-9.89, 1.9, 9.59], [-8.24, 0.95, 11.25], [-9.9, 1.9, 14.57], [-8.25, 0.95, 16.24], [-9.9, 1.9, 17.9], [-8.25, 0.95, 21.11], [-9.9, 1.9, 22.78], [-8.25, 0.95, 24.44], [-9.9, 1.92, 27.72], [-8.26, 0.96, 29.39], [-9.92, 1.9, 31.05], [-9.89, 3.8, 7.93], [-11.54, 4.76, 9.59], [-9.89, 3.8, 11.25], [-11.55, 4.76, 14.57], [-9.9, 3.81, 16.24], [-11.55, 4.76, 17.9], [-9.9, 3.81, 21.11], [-11.55, 4.76, 22.78], [-9.9, 3.81, 24.44], [-11.55, 4.76, 27.72], [-9.91, 3.81, 29.4], [-11.57, 4.78, 31.06], [-4.94, 0.95, 7.93], [-6.59, 1.9, 9.59], [-4.95, 0.95, 11.25], [-6.6, 1.9, 14.57], [-4.95, 0.95, 16.24], [-6.6, 1.9, 17.9], [-4.95, 0.95, 21.11], [-6.6, 1.9, 22.78], [-4.95, 0.95, 24.44], [-6.61, 1.92, 27.73], [-4.96, 0.96, 29.39], [-6.61, 1.9, 31.07], [-6.59, 3.8, 7.93], [-8.24, 4.76, 9.59], [-6.59, 3.8, 11.25], [-8.25, 4.76, 14.57], [-6.6, 3.81, 16.24], [-8.25, 4.76, 17.9], [-6.6, 3.81, 21.11], [-8.25, 4.76, 22.78], [-6.6, 3.81, 24.44], [-8.26, 4.76, 27.74], [-6.61, 3.81, 29.41], [-8.27, 4.78, 31.06], [-1.64, 0.95, 7.93], [-3.3, 1.9, 9.59], [-1.65, 0.95, 11.25], [-3.3, 1.9, 14.57], [-1.65, 0.95, 16.24], [-3.3, 1.9, 17.9], [-1.65, 0.95, 21.11], [-3.3, 1.9, 22.78], [-1.65, 0.95, 24.44], [-3.31, 1.92, 27.72], [-1.65, 0.96, 29.37], [-3.29, 1.9, 31.05], [-3.29, 3.8, 7.93], [-4.95, 4.76, 9.59], [-3.3, 3.8, 11.25], [-4.95, 4.76, 14.57], [-3.3, 3.81, 16.24], [-4.95, 4.76, 17.9], [-3.3, 3.81, 21.11], [-4.95, 4.76, 22.78], [-3.3, 3.81, 24.44], [-4.96, 4.76, 27.74], [-3.3, 3.81, 29.4], [-4.95, 4.78, 31.06], [-14.84, 0.95, 7.93], [-16.49, 1.9, 9.59], [-14.84, 0.95, 11.25], [0.0, 1.9, 14.57], [-14.85, 0.95, 16.24], [0.0, 1.9, 17.9], [-14.85, 0.95, 21.11], [0.0, 1.9, 22.78], [-14.85, 0.95, 24.44], [-0.02, 1.93, 27.69], [-14.86, 0.98, 29.34], [0.0, 1.91, 31.04], [-16.49, 3.8, 7.93], [-1.65, 4.76, 9.59], [-16.49, 3.8, 11.25], [-1.65, 4.76, 14.57], [0.0, 3.81, 16.24], [-1.65, 4.76, 17.9], [0.0, 3.81, 21.11], [-1.65, 4.76, 22.78], [0.0, 3.81, 24.44], [-1.67, 4.76, 27.72], [-0.01, 3.81, 29.38], [-1.65, 4.78, 31.06], [-6.61, 5.58, 52.55], [-12.84, 3.64, 51.64], [-8.65, 3.64, 51.64], [-11.79, 0.75, 51.73], [-9.69, 0.76, 51.72], [-6.62, 1.4, 51.1], [-10.74, 3.16, 49.54], [-8.68, 1.05, 48.84], [-12.8, 1.04, 48.84], [-7.66, 3.89, 48.83], [-5.57, 3.89, 48.83], [-10.74, 4.7, 48.1], [-6.62, 0.6, 46.63], [-12.79, 4.23, 45.94], [-8.68, 4.24, 45.93], [-11.78, 1.36, 45.93], [-9.69, 1.4, 45.93], [-6.61, 2.16, 45.23], [-10.74, 3.8, 43.73], [-8.67, 1.72, 43.03], [-12.8, 1.74, 43.03], [-7.66, 4.57, 43.03], [-5.57, 4.6, 43.03], [-10.73, 5.36, 42.33], [-6.62, 1.29, 40.83], [-12.79, 4.93, 40.13], [-8.68, 4.94, 40.13], [-11.78, 2.06, 40.13], [-9.69, 2.09, 40.13], [-6.61, 2.86, 39.43], [-10.74, 4.49, 37.95], [-8.68, 2.44, 37.23], [-12.81, 2.37, 37.22], [-7.66, 5.3, 37.25], [-5.56, 5.3, 37.25], [-10.77, 0.31, 36.51], [-6.61, 2.02, 35.1], [-12.78, 5.44, 34.37], [-8.69, 5.69, 34.39], [-11.75, 2.62, 34.35], [-9.66, 2.89, 34.36], [-6.61, 3.7, 33.86], [-14.86, 5.58, 52.55], [-4.59, 3.64, 51.64], [-0.4, 3.64, 51.64], [-3.54, 0.75, 51.73], [-1.44, 0.76, 51.72], [-14.87, 1.4, 51.1], [-2.49, 3.16, 49.54], [-0.43, 1.05, 48.84], [-4.56, 1.04, 48.84], [-15.91, 3.89, 48.83], [-13.82, 3.89, 48.83], [-2.49, 4.7, 48.1], [-14.86, 0.6, 46.63], [-4.55, 4.23, 45.94], [-0.43, 4.24, 45.93], [-3.54, 1.36, 45.93], [-1.44, 1.4, 45.93], [-14.86, 2.16, 45.23], [-2.49, 3.8, 43.73], [-0.42, 1.72, 43.03], [-4.56, 1.74, 43.03], [-15.91, 4.57, 43.03], [-13.82, 4.6, 43.03], [-2.49, 5.36, 42.33], [-14.86, 1.29, 40.83], [-4.55, 4.93, 40.13], [-0.43, 4.94, 40.13], [-3.54, 2.06, 40.13], [-1.44, 2.09, 40.13], [-14.86, 2.86, 39.43], [-2.48, 4.49, 37.95], [-0.42, 2.37, 37.22], [-4.54, 2.44, 37.23], [-15.91, 5.22, 37.22], [-13.81, 5.22, 37.23], [-2.46, 0.31, 36.51], [-14.86, 1.86, 35.01], [-4.54, 5.69, 34.39], [-0.45, 5.43, 34.36], [-3.56, 2.89, 34.36], [-1.48, 2.62, 34.35], [-14.86, 3.47, 33.66]], "largest_force_eV_per_A": 0.022}, "run_times": ["structure search with the learned potential PET-MAD and D3 (204 atoms): 175 s on 16 vCPUs (Intel Xeon).", "r²SCAN+rVV10 potentials and edges of a bulk crystal in our DFT code, 2 runs (6 atoms): 5 to 6 s each on 16 vCPUs (AMD EPYC).", "HSE06 band edges of a bulk crystal in our DFT code, 2 runs (6 atoms): 10 to 15 s each on 16 vCPUs (AMD EPYC).", "r²SCAN+rVV10 relaxation of a slab in our DFT code, 3 runs (84 to 204 atoms): 100 to 2,161 s each on 16 vCPUs (AMD EPYC, Intel Xeon).", "r²SCAN+rVV10 single point of a slab in our DFT code, 3 runs (84 to 204 atoms): 79 to 581 s each on 16 vCPUs (Intel Xeon)."]}